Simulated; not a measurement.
{"property": "the segregation of a surface solute to a step, and its effect on the step's energy", "crystal": "fcc Ir", "terrace": "(111)", "step": "the B step (close-packed, with a triangular microfacet)", "guest": "W", "series": ["Solutes at the B step (close-packed, with a triangular microfacet) on Ir(111), by the guest", "W as a solute at steps, by the surface and its step"], "method": "Plane-wave PAW DFT in VASP 6.6.1, in r²SCAN+rVV10, PBEsol and RPBE, with the datasets W_sv and Ir (made for PBE), a cutoff of 400 eV and 0.3 eV of first-order Methfessel–Paxton smearing, from which the energies are extrapolated to none. In rVV10, b is 11.95. PBEsol relaxed the atoms, keeping their symmetry, until no force passed 0.019 eV/Å, with rough real-space projectors and 8 k-points in the whole zone. Each method's energy is a single point on that structure, stretched to the method's own bulk lattice, on 18 k-points in PBEsol and as dense a mesh in the others. The guest began with 6 μB (shared over all its dataset's valence electrons) in every run, with collinear spins, from a density without spin. The guest's moment is that within its PAW sphere. There is no spin–orbit, zero-point or thermal term. No reconstruction was tried, though some real faces and edges have one. The slab is a (332) vicinal face of 81 atoms, about 5 layers thick with its lowest 39 atoms held, whose terraces are 12.5 Å wide. It has one guest in each 8.1 Å along the steps. All sites share that cell and k-mesh, and the single points have a dipole correction.", "definitions": "The guest took the place of one Ir atom in the top layer: in the terrace's middle, in the step's edge, or in its foot, which is the lower terrace's first bare row. It was also added against the step, where the next row would begin, and in each sort of hollow in the terrace's middle. Those slabs have one more Ir atom, which is counted at the bulk metal's energy, as if it came from a kink. Deeper sites, kinks and pairs of guests weren't tried, and any of them may lie lower. The binding is the lowest energy in the terrace's middle less the lowest at the step, so a positive one means that the guest gathers at steps. The ratio of occupancies is the Boltzmann factor of that alone, for dilute guests in equilibrium. The change in the step's energy is for moving one guest from the terraces to each 8.1 Å of step. Distances are PBEsol's, with the edge and the terrace's plane taken at the unrelaxed sites, and neighbours' coordinates are along the step, across it towards the lower terrace, and up from the terrace. A change in the work function is from the clean slab's, is converged only to about 0.04 eV, and is left out where a run's density hadn't settled enough for that.", "known_errors": "This method missed our check against 30 observations of whether a guest gathers at steps, which asked it to beat always guessing steps. The sign of r²SCAN+rVV10's binding was right in 27 of the 29 that it was run on, and PBEsol's and RPBE's in 28 of 30, exactly as many as by that guess. Every wrong sign was that of a binding within about 0.06 eV of zero, and r²SCAN+rVV10's for Fe in Pt compared unlike magnetic states. The test is weak: only two of the observed guests stay on terraces, several were seen as rows and not as single atoms, and it doesn't test the binding's size. Those counts are for our usual k-mesh. On a denser one, r²SCAN+rVV10's binding of S on Cu(100) goes from just under zero to 0.02 eV, which makes that sign wrong too. The cell's size is the largest numerical error that we found. In PBEsol tests of guests on Cu, Mo and Ru, terraces about 1.5 times as wide moved the binding by 0.01 to 0.12 eV, which is 5 to 40% of those over 0.1 eV. From five to seven layers, that of Cu in Mo ranged from 0.30 to 0.35 eV. From five to eight, that of In in Cu fell from 0.13 to 0.09 eV, though on a denser k-mesh only from 0.11 to 0.10. Denser meshes moved four guests' bindings by at most 0.02 eV (17%), but that of S on a thinner slab of Cu(100) from 0.03 to 0.06 eV. For 40 guests on Cu and Ag that we chose for their sensitivity to the mesh, one 1.4 times as dense each way as our usual one moved the bindings by a median of 0.03 eV and by at most 0.05 eV, and those over 0.1 eV by 4 to 30%. On Al, a mesh 1.7 times as dense each way as our usual one moved them by up to 0.05 eV, which took that of Ag from 0.25 to 0.20 eV (20%). Relaxing in each method moved those of In and O on Cu, which have no spin, by under 0.01 eV (5%). In r²SCAN+rVV10 it lowered that of Mo in Cu, whose moment differs between methods, by 0.03 eV (19%). Randomly moved starts found no lower site in four cases.", "binding_to_the_step_eV": {"r²SCAN+rVV10": 0.46, "PBEsol": 0.44, "RPBE": 0.47}, "agreement": "The methods agree on its sign, and their range is 8% of their mean.", "energies_relative_to_that_in_the_terrace_eV": {"in the edge": {"r²SCAN+rVV10": 0.07, "PBEsol": 0.06, "RPBE": 0.1}, "in the foot": {"r²SCAN+rVV10": -0.46, "PBEsol": -0.44, "RPBE": -0.47}, "added against the step": {"r²SCAN+rVV10": 1.17, "PBEsol": 1.16, "RPBE": 1.15}, "added on the terrace": {"r²SCAN+rVV10": 2.25, "PBEsol": 2.26, "RPBE": 1.99}}, "lowest_at_the_step": {"r²SCAN+rVV10": "in the foot", "PBEsol": "in the foot", "RPBE": "in the foot"}, "check_of_the_k_mesh": "On the relaxations' mesh, which is about 1.5 times as coarse each way, PBEsol's binding changes by +9 meV (2%), and its energies relative to the terrace by up to 59 meV. The values' own mesh usually errs by much less.", "log10_of_the_ratio_of_the_best_step_site's_occupancy_to_the_best_terrace_site's": {"25 °C": {"r²SCAN+rVV10": 7.8, "PBEsol": 7.4, "RPBE": 8.0}, "200 °C": {"r²SCAN+rVV10": 4.9, "PBEsol": 4.6, "RPBE": 5.0}, "400 °C": {"r²SCAN+rVV10": 3.4, "PBEsol": 3.3, "RPBE": 3.5}}, "change_in_the_step's_energy_at_this_coverage_meV_per_ang": {"r²SCAN+rVV10": -56, "PBEsol": -54, "RPBE": -57}, "clean_step_energy_from_thicker_slabs_meV_per_ang": {"r²SCAN+rVV10": 237, "PBEsol": 239, "RPBE": 188}, "sites": [{"site": 1, "place": "in the terrace", "nearest_atoms": "3 Ir beneath the surface at 2.62 to 2.64 Å and 6 Ir of the terrace at 2.70 to 2.71 Å", "above_the_terrace's_plane_ang": -0.07, "energy_relative_to_that_in_the_terrace_eV": {"r²SCAN+rVV10": 0.0, "PBEsol": 0.0, "RPBE": 0.0}, "moment_muB": {"r²SCAN+rVV10": 0.0, "PBEsol": 0.0, "RPBE": 0.0}, "neighbours_from_the_guest_ang": ["Ir 1.34 0.77 -2.12", "Ir -1.34 0.77 -2.12", "Ir 0.00 -1.56 -2.13", "Ir 1.36 -2.33 0.02", "Ir 2.70 -0.02 0.02", "Ir -1.36 -2.33 0.02", "Ir -2.70 -0.02 0.02", "Ir 1.35 2.35 0.01", "Ir -1.35 2.35 0.01"]}, {"site": 2, "place": "in the edge", "nearest_atoms": "1 Ir beneath the surface at 2.52 Å, 2 Ir of the foot at 2.60 Å, 2 Ir of the terrace at 2.60 Å and 2 Ir of the edge at 2.71 Å", "beyond_the_edge_ang": -0.16, "above_the_edge_ang": -0.12, "energy_relative_to_that_in_the_terrace_eV": {"r²SCAN+rVV10": 0.07, "PBEsol": 0.06, "RPBE": 0.1}, "moment_muB": {"r²SCAN+rVV10": 0.0, "PBEsol": 0.0, "RPBE": 0.0}, "neighbours_from_the_guest_ang": ["Ir 0.00 -1.39 -2.10", "Ir -1.34 1.00 -1.99", "Ir 1.34 1.00 -1.99", "Ir -1.35 -2.22 0.05", "Ir 1.35 -2.22 0.05", "Ir 2.71 0.02 0.03", "Ir -2.71 0.02 0.03"]}, {"site": 3, "place": "in the foot", "nearest_atoms": "2 Ir of the edge at 2.61 Å, 2 Ir of the terrace at 2.68 Å, 2 Ir of the foot at 2.69 Å and 5 Ir beneath the surface at 2.76 to 2.79 Å", "beyond_the_edge_ang": 0.83, "above_the_edge_ang": -2.11, "energy_relative_to_that_in_the_terrace_eV": {"r²SCAN+rVV10": -0.46, "PBEsol": -0.44, "RPBE": -0.47}, "change_in_the_work_function_eV": {"PBEsol": -0.03}, "moment_muB": {"r²SCAN+rVV10": 0.0, "PBEsol": 0.0, "RPBE": 0.0}, "neighbours_from_the_guest_ang": ["Ir 1.33 -0.97 2.03", "Ir -1.33 -0.97 2.03", "Ir 1.34 2.32 -0.16", "Ir -1.34 2.32 -0.16", "Ir 2.69 0.01 -0.04", "Ir -2.69 0.01 -0.04", "Ir 1.35 0.70 -2.30", "Ir -1.35 0.70 -2.30", "Ir 1.35 -2.41 -0.13", "Ir -1.35 -2.41 -0.13", "Ir 0.00 -1.60 -2.29"]}, {"site": 4, "place": "added against the step", "nearest_atoms": "1 Ir of the foot at 2.47 Å, 2 Ir of the edge at 2.54 Å and 2 Ir of the terrace at 2.58 Å", "beyond_the_edge_ang": 2.13, "above_the_edge_ang": -0.17, "energy_relative_to_that_in_the_terrace_eV": {"r²SCAN+rVV10": 1.17, "PBEsol": 1.16, "RPBE": 1.15}, "change_in_the_work_function_eV": {"PBEsol": -0.29}, "moment_muB": {"r²SCAN+rVV10": 0.0, "PBEsol": 0.0, "RPBE": 0.0}, "neighbours_from_the_guest_ang": ["Ir 0.00 -1.35 -2.07", "Ir -1.37 -2.13 0.07", "Ir 1.37 -2.13 0.07", "Ir -1.36 1.02 -1.94", "Ir 1.36 1.02 -1.94"]}, {"site": 5, "place": "added on the terrace, in an hcp hollow", "nearest_atoms": "3 Ir of the terrace at 2.35 to 2.36 Å", "above_the_terrace's_plane_ang": 1.68, "energy_relative_to_that_in_the_terrace_eV": {"r²SCAN+rVV10": 2.25, "PBEsol": 2.26, "RPBE": 1.99}, "change_in_the_work_function_eV": {"PBEsol": -0.87}, "moment_muB": {"r²SCAN+rVV10": 0.0, "PBEsol": 0.0, "RPBE": 0.0}, "neighbours_from_the_guest_ang": ["Ir -1.45 -0.84 -1.65", "Ir 1.45 -0.84 -1.65", "Ir 0.00 1.68 -1.65"]}, {"site": 6, "place": "added on the terrace, in an fcc hollow", "nearest_atoms": "3 Ir of the terrace at 2.35 Å", "above_the_terrace's_plane_ang": 1.73, "energy_above_this_place's_lowest_in_the_relaxations_eV": {"PBEsol": 0.19}, "moment_muB": {"PBEsol": 0.0}}], "clean_slab_in_PBEsol": {"work_function_eV": 5.41, "atom_of_the_terrace": {"neighbours_within_3.3_ang": 9, "filled_d_states'_centre_relative_to_the_Fermi_level_eV": -3.15}, "atom_of_the_foot": {"neighbours_within_3.3_ang": 11, "filled_d_states'_centre_relative_to_the_Fermi_level_eV": -3.54}, "atom_of_the_edge": {"neighbours_within_3.3_ang": 7, "filled_d_states'_centre_relative_to_the_Fermi_level_eV": -2.91}}, "bulk_lattices_ang": {"r²SCAN+rVV10": {"a": 3.848}, "PBEsol": {"a": 3.835}, "RPBE": {"a": 3.888}}, "run_times": ["r²SCAN+rVV10 fit of a bulk lattice, in VASP (1 atoms): 113 s on 16 vCPUs (AMD EPYC).", "PBEsol fit of a bulk lattice, in VASP (1 atoms): 34 s on 16 vCPUs (AMD EPYC).", "RPBE fit of a bulk lattice, in VASP (1 atoms): 33 s on 16 vCPUs (AMD EPYC).", "PBEsol relaxation of a slab, in VASP (27 atoms): 611 s on 16 vCPUs (AMD EPYC).", "PBEsol relaxation of a slab, in VASP, 6 runs (81 to 82 atoms): 2,385 to 4,399 s each on 32 vCPUs (AMD EPYC, Intel Xeon).", "PBEsol single point of a slab, in VASP, 7 runs (81 to 82 atoms): 1,035 to 4,599 s each on 32 vCPUs (AMD EPYC, Intel Xeon).", "r²SCAN+rVV10 single point of a slab, in VASP, 5 runs (81 to 82 atoms): 2,649 to 6,224 s each on 32 vCPUs (AMD EPYC).", "RPBE single point of a slab, in VASP, 5 runs (81 to 82 atoms): 1,816 to 3,124 s each on 32 vCPUs (AMD EPYC, Intel Xeon)."]}